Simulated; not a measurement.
{"formula": "Gd2H4Te", "space_group": "R-3m", "property": "Bader charges", "method": {"name": "r²SCAN, with Bader's analysis of the density", "program": "our DFT code", "known_error": "In our tests on over 100 crystals, our DFT code's and VASP's mean charges of an element differed by 0.01 e in the median, and by about 0.3 e at most, in perchlorates, where our DFT code's match a calculation with all the electrons."}, "notes": ["A Bader charge is not an oxidation state: in a salt it's usually smaller, and in an alloy it also counts how the atoms share the space.", "Our own script averages the atoms' charges, and gives any maximum of the density on a bond between two like atoms of a non-metal or metalloid to those atoms.", "The values leave out spin–orbit coupling.", "The remaining notes are on the crystal's structure and ground state.", "The gap in r²SCAN is typically 20 to 30% too narrow, by our tests.", "r²SCAN can choose the wrong magnetic order, or give one to a crystal that really has none."], "structure": {"cell": {"a": 3.891, "c": 22.883}, "sites": [["Gd", "6c", 0, 0, 0.2369], ["H", "6c", 0, 0, 0.1379], ["H", "6c", 0, 0, 0.4358], ["Te", "3a", 0, 0, 0]], "relaxed_in": "r²SCAN", "starting_structure": "a guess, made by putting other elements into a structure that a learned potential had relaxed, and scaling its cell"}, "values": {"mean_charges_e": {"Gd": 1.82, "H": -0.64, "Te": -1.09}, "mean_basin_volumes_Å3": {"Gd": 16.5, "H": 8.4, "Te": 33.5}}, "ground_state": {"method": "r²SCAN", "program": "our DFT code", "energy_above_hull_meV_per_atom": 15, "magnetic_order": "antiferromagnetic"}, "run_times": {"this_property": ["Our DFT code, r²SCAN single point with Bader charges (14 atoms, 200 k-points, spin-polarised): 19 s on 16 vCPUs (Intel Xeon)."]}}